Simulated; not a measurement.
{"material": "P-3m1 La₂O₃(0001) on Pnnm OsAs₂(010)", "family": "junctions of semiconductors and insulators", "design": {"substrate": "OsAs2", "film": "La2O3", "fit": 1}, "method": "One abrupt interface between two stoichiometric slabs in vacuum, at 0 K, with the film strained to the substrate. Each crystal was relaxed beforehand in r²SCAN+rVV10 in VASP. The learned potential PET-MAD ranked its faces and endings, and with D3 chose the arrangement, and but for a ferromagnet set the film's thinning and inner displacements and each slab's far face, which DFT holds as they are. r²SCAN+rVV10 in our DFT code (PAW, 480 eV, dipole correction) relaxed up to 6 Å on each side of the interface, and the same atoms of each slab alone, for up to three pairs of endings. The values are those of the pair with the highest work of separation less what its two cuts cost in the potential. Band edges are those of the unstrained bulk crystals in HSE06, plus any spin–orbit shift from r²SCAN in VASP, lined up by the atoms' potentials in each slab's middle, and followed to the interface along any field there.", "check_against_measurements": {"summary": "The valence offsets were compared with published measurements on 103 pairs, whatever face was measured, and the conduction offsets on 40, many of them derived from measured gaps. They were 0.91 and 0.93 eV off (root mean square). Half of the valence offsets were within 0.38 eV, but 19 missed by over 1 eV, and the worst by 3.9 eV. Sorted afterwards, those with a face that is said to be made neutral by a partly filled plane, or with a warning of a field, did no better than predicting no change, and those with a gap of over 6 eV were about 1.2 eV off. The work and the dipole are unchecked. About a fifth of the library was added after this comparison: most of its magnets, ordered alloys and semimetals, every crystal of over 24 atoms, and those with Pr, Nd or a noble gas.", "properties": {"valence offset": {"bar": "missed, with a mean error in a change of 0.92 eV, against a bar of 0.35 and 1.76 for predicting no change", "least_change_taken_as_resolved": "0.95 eV"}, "conduction offset": {"bar": "missed, with a mean error in a change of 0.70 eV, against a bar of 0.35 and 1.42 for predicting no change", "least_change_taken_as_resolved": "0.95 eV"}}}, "warnings": ["Nothing tests whether the two crystals would react, or whether this interface could be grown. Other faces, endings or oxygen contents can give very different values."], "caution": "Some of these results are doubtful; see the notes after them.", "substrate": {"formula": "OsAs2", "space_group": "Pnnm", "lattice_lengths_A": [5.411, 6.197, 3.027], "face": "(010)", "cells_in_the_ending": 1, "outer_planes_before_relaxing": "As, Os at 0.8 Å, As at 1.7 Å", "hse06_gap_eV": 1.25, "spin_orbit_coupling_included": true, "bare_ionisation_energy_eV": 5.85, "bare_electron_affinity_eV": 4.6}, "film": {"formula": "La2O3", "space_group": "P-3m1", "lattice_lengths_A": [3.924, 3.924, 6.077], "face": "(0001)", "cells_in_the_ending": 1, "outer_planes_before_relaxing": "O, La at 0.7 Å, O at 2.1 Å", "hse06_gap_eV": 5.27, "spin_orbit_coupling_included": true, "bare_ionisation_energy_eV": 6.07, "bare_electron_affinity_eV": 0.8}, "fit": "7 cells of La₂O₃(0001) on 6 of OsAs₂(010), with [41-50] along [103], in 98.3 Å² and 249 atoms; the film is strained by +4.2% and +1.0% in the plane and −3.4% along its normal", "values": {"valence_offset_eV": -1.81, "conduction_offset_eV": 2.21, "work_of_separation_J_per_m2": 1.0, "shortest_distance_across_A": 2.13, "interface_dipole_eV": -1.58, "alignment": "straddling (type I), with the lower conduction edge in OsAs₂ and the higher valence edge in OsAs₂"}, "standard_errors": {}, "definitions": {"valence_offset_eV": "The film's valence edge less the substrate's.", "conduction_offset_eV": "The film's conduction edge less the substrate's.", "work_of_separation_J_per_m2": "The energy to part the interface into two relaxed slabs, with the film still strained.", "shortest_distance_across_A": "The shortest distance between an atom of the substrate and one of the film.", "interface_dipole_eV": "How far joining raises the film's levels against the substrate's, from where a common vacuum level puts them."}, "search": ["the learned potential PET-MAD, with D3's dispersion, relaxed 32 placings, and has a work of separation of 1.32 J/m² for this one", "OsAs₂ ends, before relaxing and in one cell of its face, in As, Os at 0.8 Å, As at 1.7 Å", "La₂O₃ ends, before relaxing and in one cell of its face, in O, La at 0.7 Å, O at 2.1 Å"], "other_endings": [], "bonding": "shortest distance across 2.13 Å (O–Os, the film's atom first); contacts within 1.17 times their covalent radii and 0.7 Å of both atoms' shortest: O–Os 4.1 per nm² at 2.13–2.30 Å, La–As 9.2 per nm² at 2.96–3.52 Å, La–Os 2.0 per nm² at 3.46–3.73 Å", "structure": {"cell_A": [[9.082, 5.411, 0.0], [-9.082, 5.411, 0.0], [0.0, 0.0, 56.0]], "symbols": "As Os As As Os As As Os As As Os As As Os As As Os As As Os As As Os As As Os As As Os As As Os As As Os As As Os As As Os As As Os As As Os As As Os As As Os As As Os As As Os As As Os As As Os As As Os As As Os As As Os As As Os As As Os As As Os As As Os As As Os As As Os As As Os As As Os As As Os As As Os As As Os As As Os As As Os As As Os As As Os As As Os As As Os As As Os As As Os As As Os As As Os As As Os As As Os As O La O La O O La O La O O La O La O O La O La O O La O La O O La O La O O La O La O O La O La O O La O La O O La O La O O La O La O O La O La O O La O La O O La O La O O La O La O O La O La O O La O La O O La O La O O La O La O O La O La O O La O La O", "substrate_atoms": 144, "positions_from_the_learned_potential_A": [[3.03, 4.47, 7.39], [4.54, 2.79, 8.41], [-6.05, 6.37, 9.09], [4.54, 3.62, 10.58], [-6.05, 5.42, 11.39], [-4.54, 7.16, 12.22], [3.03, 4.49, 13.65], [4.54, 2.71, 14.48], [-6.05, 6.33, 15.3], [4.54, 3.63, 16.74], [-6.05, 5.41, 17.57], [-4.54, 7.19, 18.4], [3.03, 4.49, 19.84], [4.54, 2.71, 20.67], [-6.05, 6.33, 21.5], [4.54, 3.63, 22.94], [-6.05, 5.41, 23.77], [-4.54, 7.19, 24.6], [3.03, 4.5, 26.04], [4.55, 2.73, 26.87], [-6.04, 6.35, 27.64], [4.55, 3.7, 29.14], [-6.05, 5.48, 29.82], [-4.58, 7.22, 30.74], [6.05, 4.47, 7.39], [-1.52, 8.2, 8.41], [-3.03, 6.37, 9.09], [-1.51, 9.03, 10.58], [-3.03, 5.42, 11.39], [-1.51, 7.16, 12.22], [6.05, 4.49, 13.65], [-1.51, 8.12, 14.48], [-3.03, 6.33, 15.3], [-1.51, 9.04, 16.74], [-3.03, 5.41, 17.57], [-1.51, 7.19, 18.4], [6.05, 4.49, 19.84], [-1.51, 8.12, 20.67], [-3.03, 6.33, 21.5], [-1.51, 9.04, 22.94], [-3.03, 5.41, 23.77], [-1.51, 7.19, 24.6], [6.06, 4.5, 26.05], [-1.52, 8.11, 26.87], [-3.02, 6.33, 27.73], [-1.52, 9.1, 29.1], [-3.1, 5.41, 29.98], [-1.53, 7.23, 30.69], [-0.0, 4.47, 7.39], [1.51, 2.79, 8.41], [0.0, 0.96, 9.09], [1.52, 3.62, 10.58], [0.0, 0.01, 11.39], [1.51, 1.75, 12.22], [-0.0, 4.49, 13.65], [1.51, 2.71, 14.48], [-0.0, 0.92, 15.3], [1.51, 3.63, 16.74], [0.0, 0.0, 17.57], [1.51, 1.78, 18.4], [-0.0, 4.49, 19.84], [1.51, 2.71, 20.67], [-0.0, 0.92, 21.5], [1.51, 3.63, 22.94], [0.0, 0.0, 23.77], [1.51, 1.78, 24.6], [-0.0, 4.5, 26.04], [1.51, 2.73, 26.87], [-0.01, 0.93, 27.63], [1.52, 3.65, 29.14], [-0.0, 0.06, 29.81], [1.53, 1.73, 30.73], [-0.0, 9.88, 7.39], [1.51, 8.2, 8.41], [0.0, 6.37, 9.09], [1.52, 9.03, 10.58], [0.0, 5.42, 11.39], [1.51, 7.16, 12.22], [0.0, 9.9, 13.65], [1.51, 8.12, 14.48], [0.0, 6.33, 15.3], [1.51, 9.04, 16.74], [0.0, 5.41, 17.57], [1.51, 7.19, 18.4], [0.0, 9.9, 19.84], [1.51, 8.12, 20.67], [0.0, 6.33, 21.5], [1.51, 9.04, 22.94], [0.0, 5.41, 23.77], [1.51, 7.19, 24.6], [-0.01, 9.86, 26.01], [1.51, 8.11, 26.84], [0.0, 6.32, 27.73], [1.51, 9.13, 29.03], [0.04, 5.44, 30.01], [1.46, 7.34, 30.64], [-6.06, 4.47, 7.39], [-4.54, 2.79, 8.41], [3.03, 6.37, 9.09], [-4.54, 3.62, 10.58], [3.03, 5.42, 11.39], [4.54, 7.16, 12.22], [-6.05, 4.49, 13.65], [-4.54, 2.71, 14.48], [3.03, 6.33, 15.3], [-4.54, 3.63, 16.74], [3.03, 5.41, 17.57], [4.54, 7.19, 18.4], [-6.05, 4.49, 19.84], [-4.54, 2.71, 20.67], [3.03, 6.33, 21.5], [-4.54, 3.63, 22.94], [3.03, 5.41, 23.77], [4.54, 7.19, 24.6], [-6.05, 4.45, 26.01], [4.54, 8.11, 26.86], [3.02, 6.33, 27.72], [-4.57, 3.64, 29.12], [3.02, 5.46, 29.99], [4.49, 7.27, 30.76], [-3.03, 4.47, 7.39], [-1.52, 2.79, 8.41], [6.06, 6.37, 9.09], [-1.51, 3.62, 10.58], [6.06, 5.42, 11.39], [-1.51, 1.75, 12.22], [-3.03, 4.49, 13.65], [-1.51, 2.71, 14.48], [6.05, 6.33, 15.3], [-1.51, 3.63, 16.74], [6.05, 5.41, 17.57], [-1.51, 1.78, 18.4], [-3.03, 4.49, 19.84], [-1.51, 2.71, 20.67], [6.05, 6.33, 21.5], [-1.51, 3.63, 22.94], [6.05, 5.41, 23.77], [-1.51, 1.78, 24.6], [-3.04, 4.49, 26.04], [-1.52, 2.73, 26.86], [6.05, 6.36, 27.73], [-1.51, 3.68, 29.14], [6.1, 5.51, 29.99], [-1.39, 1.86, 30.75], [-0.44, 9.21, 48.61], [-2.13, 7.59, 48.05], [-0.07, 7.0, 46.55], [-0.52, 9.31, 45.13], [-2.23, 7.75, 44.5], [-0.53, 9.33, 42.74], [-2.24, 7.75, 42.12], [-0.09, 7.01, 40.69], [-0.54, 9.35, 39.25], [-2.25, 7.77, 38.64], [-0.54, 9.35, 36.69], [-2.2, 7.73, 36.15], [0.1, 6.6, 34.79], [-0.74, 9.51, 32.95], [-2.31, 7.97, 33.79], [4.75, 3.03, 48.61], [-6.03, 6.82, 48.05], [-3.96, 6.22, 46.55], [4.67, 3.13, 45.13], [-6.13, 6.97, 44.5], [4.66, 3.14, 42.74], [-6.13, 6.97, 42.12], [-3.99, 6.23, 40.69], [4.65, 3.16, 39.25], [-6.14, 7.0, 38.64], [4.67, 3.09, 36.71], [-6.07, 6.96, 36.17], [-4.01, 5.57, 34.62], [4.61, 3.56, 33.27], [2.75, 1.64, 33.78], [6.04, 6.89, 48.61], [4.35, 5.28, 48.05], [6.42, 4.68, 46.55], [5.96, 7.0, 45.13], [4.25, 5.43, 44.5], [5.96, 7.01, 42.74], [4.25, 5.43, 42.12], [6.39, 4.69, 40.69], [5.95, 7.03, 39.25], [4.23, 5.45, 38.64], [5.98, 7.07, 36.9], [4.2, 5.51, 36.25], [5.98, 5.12, 34.76], [6.1, 6.99, 33.4], [3.16, 4.77, 31.97], [0.85, 2.26, 48.61], [-0.84, 0.64, 48.05], [-7.85, 5.45, 46.55], [0.77, 2.36, 45.13], [-0.94, 0.79, 44.5], [0.77, 2.37, 42.74], [-0.94, 0.79, 42.12], [-7.88, 5.46, 40.69], [0.76, 2.39, 39.25], [-0.96, 0.81, 38.64], [0.78, 2.31, 36.66], [-1.05, 0.81, 36.21], [-0.59, 0.83, 33.83], [0.71, 2.82, 33.37], [6.2, 4.92, 32.03], [2.15, 6.12, 48.61], [0.46, 4.5, 48.05], [2.53, 3.9, 46.55], [2.07, 6.22, 45.13], [0.36, 4.65, 44.5], [2.07, 6.24, 42.74], [0.36, 4.66, 42.12], [2.5, 3.91, 40.69], [2.05, 6.25, 39.25], [0.34, 4.68, 38.64], [2.04, 6.31, 36.93], [0.35, 4.74, 36.26], [2.36, 4.4, 34.7], [2.02, 6.34, 33.35], [0.15, 4.79, 32.13], [-5.63, 4.58, 48.61], [1.76, 8.37, 48.05], [3.82, 7.77, 46.55], [-5.71, 4.68, 45.13], [1.66, 8.52, 44.5], [-5.72, 4.69, 42.74], [1.65, 8.52, 42.12], [3.8, 7.78, 40.69], [-5.73, 4.71, 39.25], [1.64, 8.54, 38.64], [-5.82, 4.68, 36.79], [1.62, 8.47, 36.13], [3.99, 7.42, 34.56], [-5.59, 4.95, 33.03], [1.54, 9.19, 33.8], [-1.74, 5.35, 48.61], [-3.43, 3.73, 48.05], [-1.37, 3.13, 46.55], [-1.82, 5.45, 45.13], [-3.53, 3.88, 44.5], [-1.83, 5.46, 42.74], [-3.54, 3.88, 42.12], [-1.39, 3.14, 40.69], [-1.84, 5.48, 39.25], [-3.55, 3.9, 38.64], [-1.87, 5.51, 36.88], [-3.55, 3.92, 36.22], [-1.51, 3.48, 34.56], [-1.86, 5.56, 33.25], [-3.42, 4.57, 31.92]], "relaxed_positions_A": [[3.03, 4.47, 7.39], [4.54, 2.79, 8.41], [-6.05, 6.37, 9.09], [4.54, 3.62, 10.58], [-6.05, 5.42, 11.39], [-4.54, 7.16, 12.22], [3.03, 4.49, 13.65], [4.54, 2.71, 14.48], [-6.05, 6.33, 15.3], [4.54, 3.63, 16.74], [-6.05, 5.41, 17.57], [-4.54, 7.19, 18.4], [3.03, 4.49, 19.84], [4.54, 2.71, 20.67], [-6.05, 6.33, 21.5], [4.54, 3.63, 22.94], [-6.05, 5.41, 23.77], [-4.54, 7.19, 24.6], [3.04, 4.5, 26.05], [4.56, 2.72, 26.88], [-6.03, 6.35, 27.63], [4.56, 3.67, 29.17], [-6.07, 5.46, 29.79], [-4.57, 7.17, 30.78], [6.05, 4.47, 7.39], [-1.52, 8.2, 8.41], [-3.03, 6.37, 9.09], [-1.51, 9.03, 10.58], [-3.03, 5.42, 11.39], [-1.51, 7.16, 12.22], [6.05, 4.49, 13.65], [-1.51, 8.12, 14.48], [-3.03, 6.33, 15.3], [-1.51, 9.04, 16.74], [-3.03, 5.41, 17.57], [-1.51, 7.19, 18.4], [6.05, 4.49, 19.84], [-1.51, 8.12, 20.67], [-3.03, 6.33, 21.5], [-1.51, 9.04, 22.94], [-3.03, 5.41, 23.77], [-1.51, 7.19, 24.6], [6.06, 4.51, 26.06], [-1.52, 8.12, 26.86], [-3.01, 6.33, 27.74], [-1.53, 9.08, 29.12], [-3.08, 5.41, 29.96], [-1.53, 7.23, 30.74], [-0.0, 4.47, 7.39], [1.51, 2.79, 8.41], [0.0, 0.96, 9.09], [1.52, 3.62, 10.58], [0.0, 0.01, 11.39], [1.51, 1.75, 12.22], [0.0, 4.49, 13.65], [1.51, 2.71, 14.48], [0.0, 0.92, 15.3], [1.51, 3.63, 16.74], [0.0, 0.0, 17.57], [1.51, 1.78, 18.4], [0.0, 4.49, 19.84], [1.51, 2.71, 20.67], [0.0, 0.92, 21.5], [1.51, 3.63, 22.94], [0.0, 0.0, 23.77], [1.51, 1.78, 24.6], [-0.0, 4.5, 26.05], [1.52, 2.73, 26.87], [-0.01, 0.93, 27.63], [1.52, 3.68, 29.15], [0.04, 0.07, 29.8], [1.54, 1.73, 30.74], [-0.0, 9.88, 7.39], [1.51, 8.2, 8.41], [0.0, 6.37, 9.09], [1.52, 9.03, 10.58], [0.0, 5.42, 11.39], [1.51, 7.16, 12.22], [0.0, 9.9, 13.65], [1.51, 8.12, 14.48], [0.0, 6.33, 15.3], [1.51, 9.04, 16.74], [0.0, 5.41, 17.57], [1.51, 7.19, 18.4], [0.0, 9.9, 19.84], [1.51, 8.12, 20.67], [0.0, 6.33, 21.5], [1.51, 9.04, 22.94], [0.0, 5.41, 23.77], [1.51, 7.19, 24.6], [-0.0, 9.86, 26.01], [1.51, 8.11, 26.83], [-0.01, 6.32, 27.74], [1.51, 9.09, 29.02], [0.01, 5.45, 29.99], [1.48, 7.31, 30.65], [-6.06, 4.47, 7.39], [-4.54, 2.79, 8.41], [3.03, 6.37, 9.09], [-4.54, 3.62, 10.58], [3.03, 5.42, 11.39], [4.54, 7.16, 12.22], [-6.05, 4.49, 13.65], [-4.54, 2.71, 14.48], [3.03, 6.33, 15.3], [-4.54, 3.63, 16.74], [3.03, 5.41, 17.57], [4.54, 7.19, 18.4], [-6.05, 4.49, 19.84], [-4.54, 2.71, 20.67], [3.03, 6.33, 21.5], [-4.54, 3.63, 22.94], [3.03, 5.41, 23.77], [4.54, 7.19, 24.6], [-6.05, 4.44, 26.01], [4.54, 8.11, 26.86], [3.03, 6.32, 27.73], [-4.55, 3.62, 29.13], [3.03, 5.44, 29.97], [4.49, 7.25, 30.8], [-3.03, 4.47, 7.39], [-1.52, 2.79, 8.41], [6.06, 6.37, 9.09], [-1.51, 3.62, 10.58], [6.06, 5.42, 11.39], [-1.51, 1.75, 12.22], [-3.03, 4.49, 13.65], [-1.51, 2.71, 14.48], [6.05, 6.33, 15.3], [-1.51, 3.63, 16.74], [6.05, 5.41, 17.57], [-1.51, 1.78, 18.4], [-3.03, 4.49, 19.84], [-1.51, 2.71, 20.67], [6.05, 6.33, 21.5], [-1.51, 3.63, 22.94], [6.05, 5.41, 23.77], [-1.51, 1.78, 24.6], [-3.03, 4.5, 26.05], [-1.51, 2.72, 26.87], [6.05, 6.35, 27.75], [-1.5, 3.66, 29.15], [6.1, 5.51, 29.99], [-1.4, 1.84, 30.76], [-0.46, 9.19, 48.69], [-2.15, 7.57, 48.13], [-0.09, 6.97, 46.63], [-0.54, 9.29, 45.21], [-2.25, 7.72, 44.58], [-0.55, 9.3, 42.82], [-2.26, 7.72, 42.2], [-0.11, 6.98, 40.77], [-0.56, 9.32, 39.34], [-2.27, 7.75, 38.72], [-0.55, 9.33, 36.74], [-2.24, 7.7, 36.23], [0.05, 6.57, 34.83], [-0.84, 9.44, 33.12], [-2.4, 7.9, 33.86], [4.73, 3.01, 48.69], [-6.04, 6.8, 48.13], [-3.98, 6.2, 46.63], [4.65, 3.11, 45.21], [-6.14, 6.95, 44.58], [4.64, 3.12, 42.82], [-6.15, 6.95, 42.2], [-4.0, 6.21, 40.77], [4.63, 3.14, 39.34], [-6.16, 6.97, 38.72], [4.65, 3.08, 36.8], [-6.08, 6.95, 36.24], [-4.05, 5.57, 34.73], [4.54, 3.53, 33.33], [2.72, 1.61, 33.84], [6.03, 6.87, 48.69], [4.34, 5.25, 48.13], [6.4, 4.65, 46.63], [5.95, 6.97, 45.21], [4.24, 5.4, 44.58], [5.94, 6.98, 42.82], [4.23, 5.41, 42.2], [6.38, 4.66, 40.77], [5.93, 7.0, 39.34], [4.22, 5.43, 38.72], [5.96, 7.04, 36.98], [4.2, 5.49, 36.32], [6.02, 5.09, 34.84], [6.1, 6.98, 33.44], [3.16, 4.75, 31.99], [0.84, 2.23, 48.69], [-0.85, 0.61, 48.13], [-7.87, 5.43, 46.63], [0.76, 2.33, 45.21], [-0.95, 0.77, 44.58], [0.75, 2.35, 42.82], [-0.96, 0.77, 42.2], [-7.9, 5.44, 40.77], [0.74, 2.37, 39.34], [-0.97, 0.79, 38.72], [0.77, 2.29, 36.71], [-1.07, 0.8, 36.28], [-0.59, 0.8, 33.89], [0.69, 2.78, 33.43], [6.21, 4.89, 32.08], [2.13, 6.1, 48.69], [0.44, 4.48, 48.13], [2.51, 3.88, 46.63], [2.05, 6.2, 45.21], [0.34, 4.63, 44.58], [2.05, 6.21, 42.82], [0.34, 4.63, 42.2], [2.48, 3.89, 40.77], [2.04, 6.23, 39.34], [0.33, 4.65, 38.72], [2.03, 6.28, 37.0], [0.33, 4.73, 36.33], [2.37, 4.38, 34.76], [1.98, 6.32, 33.39], [0.13, 4.79, 32.2], [-5.65, 4.55, 48.69], [1.74, 8.34, 48.13], [3.81, 7.74, 46.63], [-5.73, 4.65, 45.21], [1.64, 8.5, 44.58], [-5.74, 4.67, 42.82], [1.64, 8.5, 42.2], [3.78, 7.76, 40.77], [-5.75, 4.68, 39.34], [1.62, 8.52, 38.72], [-5.84, 4.66, 36.87], [1.61, 8.44, 36.21], [4.0, 7.43, 34.63], [-5.6, 4.89, 33.16], [1.53, 9.11, 33.86], [-1.76, 5.32, 48.69], [-3.45, 3.71, 48.13], [-1.38, 3.11, 46.63], [-1.84, 5.43, 45.21], [-3.55, 3.86, 44.58], [-1.84, 5.44, 42.82], [-3.55, 3.86, 42.2], [-1.41, 3.12, 40.77], [-1.86, 5.46, 39.34], [-3.57, 3.88, 38.72], [-1.88, 5.48, 36.96], [-3.56, 3.89, 36.31], [-1.55, 3.44, 34.63], [-1.91, 5.52, 33.3], [-3.5, 4.53, 31.98]], "largest_force_eV_per_A": 0.064}, "notes_on_the_results": {"warnings": ["The interface has rearranged, moving an atom of O in La₂O₃ by 2.4 Å. The work includes that, and another search could end elsewhere."]}, "run_times": ["structure search with the learned potential PET-MAD and D3 (249 atoms): 472 s on 16 vCPUs (Intel Xeon).", "r²SCAN+rVV10 potentials and edges of a bulk crystal in our DFT code, 2 runs (5 to 6 atoms): 6 to 11 s each on 16 vCPUs (AMD EPYC, Intel Xeon).", "HSE06 band edges of a bulk crystal in our DFT code, 2 runs (5 to 6 atoms): 7 to 9 s each on 16 vCPUs (AMD EPYC).", "r²SCAN+rVV10 relaxation of a slab in our DFT code, 3 runs (105 to 249 atoms): 431 to 1,810 s each on 16 vCPUs (AMD EPYC, Intel Xeon).", "r²SCAN+rVV10 single point of a slab in our DFT code, 3 runs (105 to 249 atoms): 40 to 572 s each on 16 vCPUs (AMD EPYC, Intel Xeon)."]}